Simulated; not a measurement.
{"material": "Ia-3 Lu₂O₃(100) on Pmc2₁ AlInN₂(010) [wurtzite (10-10)]", "family": "junctions of semiconductors and insulators", "design": {"substrate": "AlInN2", "film": "Lu2O3", "fit": 1}, "method": "One abrupt interface between two stoichiometric slabs in vacuum, at 0 K, with the film strained to the substrate. Indices are on the axes of each space group's standard setting. Each crystal was relaxed beforehand in r²SCAN+rVV10 in VASP. The learned potential PET-MAD ranked its faces and endings, and with D3 chose the arrangement, and but for magnetic metals and some other magnets set the film's thinning and inner displacements and each slab's far face, which DFT holds as they are. r²SCAN+rVV10 in our DFT code (PAW, 480 eV, dipole correction) relaxed up to 6 Å on each side of the interface, and the same atoms of each slab alone, for up to three pairs of endings. The values are those of the pair with the highest work of separation less the cost of its two cuts, which is the potential's less what the bare slabs gain in DFT. Band edges are those of the unstrained bulk crystals in HSE06, plus any spin–orbit shift from r²SCAN in VASP, lined up by the atoms' potentials in each slab's middle, and followed to the interface along any field there.", "check_against_measurements": {"summary": "The valence offsets were compared with published measurements on 103 pairs, whatever face was measured, and the conduction offsets on 40, many of them derived from measured gaps. They were 0.91 and 0.93 eV off (root mean square). Half of the valence offsets were within 0.38 eV, but 19 missed by over 1 eV, and the worst by 3.9 eV. Sorted afterwards, those with a face that is said to be made neutral by a partly filled plane, or with a warning of a field, did no better than predicting no change, and those with a gap of over 6 eV were about 1.2 eV off. The work and the dipole are unchecked. About a fifth of the library was added after this comparison: most of its magnets, ordered alloys and semimetals, every crystal of over 24 atoms, and those with Pr, Nd or a noble gas.", "properties": {"valence offset": {"bar": "missed, with a mean error in a change of 0.92 eV, against a bar of 0.35 and 1.76 for predicting no change", "least_change_taken_as_resolved": "0.95 eV"}, "conduction offset": {"bar": "missed, with a mean error in a change of 0.70 eV, against a bar of 0.35 and 1.42 for predicting no change", "least_change_taken_as_resolved": "0.95 eV"}}}, "warnings": ["Under this face, AlInN₂'s ordered cell has planes with unlike shares of In and Al, where a random alloy's are alike. So its bare levels and the values belong to this ordering and ending, and needn't be the alloy's.", "The 4f electrons of Lu are held in the core, as for a trivalent atom, by pslibrary's PAW files with an added f projector that was set by agreement with VASP.", "AlInN₂ is a small ordered cell, which stands for a crystal whose mixed atoms are usually disordered. Its gap and band edges may differ from a random one's by a few tenths of an eV.", "Only those faces of Lu₂O₃ that have small cells were tried, so it may have one of lower energy.", "Nothing tests how far the two crystals would react in time, or whether this interface could be grown. Other faces, endings or oxygen contents can give very different values."], "caution": "Some of these results are doubtful; see the notes after them.", "substrate": {"formula": "AlInN2", "space_group": "Pmc2_1", "face": "(010)", "cells_in_the_ending": 1, "outer_planes_before_relaxing": "InN, AlN at 1.0 Å, AlN at 2.7 Å", "on_the_relaxed_bare_face": "each element's outermost atom lies at a depth of 0.0 Å for N, 0.1 Å for In and 0.8 Å for Al", "hse06_gap_eV": 2.51, "r2scan_rvv10_gap_without_spin_orbit_coupling_eV": 1.75, "spin_orbit_coupling_included": true, "bare_ionisation_energy_eV": 6.04, "bare_electron_affinity_eV": 3.53}, "film": {"formula": "Lu2O3", "space_group": "Ia-3", "face": "(100)", "cells_in_the_ending": 1, "outer_planes_before_relaxing": "O, Lu₂ at 1.2 Å, Lu₂ at 1.6 Å, O₇ at 2.4 Å (the cut goes through a plane of O₈, and leaves it partly filled, with O)", "on_the_relaxed_bare_face": "each element's outermost atom lies at a depth of 0.0 Å for O and 1.2 Å for Lu", "note": "The lattice lengths are the unstrained crystal's, and the bare levels the strained film's.", "hse06_gap_eV": 5.72, "r2scan_rvv10_gap_without_spin_orbit_coupling_eV": 4.64, "spin_orbit_coupling_included": true, "bare_ionisation_energy_eV": 5.79, "bare_electron_affinity_eV": 0.08}, "fit": "1 cell of Lu₂O₃(100) on 6 of AlInN₂(010), with [010] along [100], in 105.9 Å² and 352 atoms; the film is strained by +4.9% and −3.7% in the plane and −0.2% along its normal", "values": {"valence_offset_eV": -1.09, "conduction_offset_eV": 2.11, "work_of_separation_J_per_m2": 1.72, "shortest_distance_across_A": 2.07, "interface_dipole_eV": -1.34, "alignment": "straddling (type I), with the lower conduction edge in AlInN₂ and the higher valence edge in AlInN₂"}, "standard_errors": {}, "definitions": {"valence_offset_eV": "The film's valence edge less the substrate's.", "conduction_offset_eV": "The film's conduction edge less the substrate's.", "work_of_separation_J_per_m2": "The energy to part the interface into two relaxed slabs, with the film still strained.", "shortest_distance_across_A": "The shortest distance between an atom of the substrate and one of the film.", "interface_dipole_eV": "How far joining raises the film's levels against the substrate's, from where a common vacuum level puts them."}, "search": ["the learned potential PET-MAD, with D3's dispersion, relaxed 30 placings of 2 pairs of endings, and has a work of separation of 1.71 J/m² for this one", "AlInN₂ ends, before relaxing and in one cell of its face, in InN, AlN at 1.0 Å, AlN at 2.7 Å", "Lu₂O₃ ends, before relaxing and in one cell of its face, in O, Lu₂ at 1.2 Å, Lu₂ at 1.6 Å, O₇ at 2.4 Å (the cut goes through a plane of O₈, and leaves it partly filled, with O)", "AlInN₂'s indices are on its ordered cell's axes, and its (010) is the (10-10) face of its parent wurtzite"], "other_endings": ["in the same DFT with Lu₂O₃ ending in O₂, Lu₂ at 1.2 Å, Lu₂ at 1.6 Å, O₆ at 2.4 Å (the cut goes through a plane of O₈, and leaves it partly filled, with O₂), which ranks 0.46 J/m² behind: valence offset −1.74 eV, conduction offset +1.46 eV, dipole +0.01 eV and work of separation 1.19 J/m², with a bare ionisation energy of 7.79 eV for Lu₂O₃ and O–In nearest across (its joined cell's furthest atom, of O, moved 0.96 Å; less sure, for states deep in a bare slab's gap)"], "bonding": "shortest distance across 2.07 Å (O–In, the film's atom first); contacts within 1.17 times their covalent radii and 0.7 Å of both atoms' shortest: O–In 3.8 per nm² at 2.07–2.37 Å, Lu–N 4.7 per nm² at 2.20–2.90 Å, Lu–Al 0.9 per nm² at 2.87 Å, Lu–In 0.9 per nm² at 2.94 Å", "structure": {"cell_A": [[9.864, 0.0, 0.0], [0.0, 10.736, 0.0], [0.0, 0.0, 57.6]], "symbols": "In N Al N N Al N In In N Al N N Al N In In N Al N N Al N In In N Al N N Al N In In N Al N N Al N In In N Al N N Al N In In N Al N N Al N In In N Al N N Al N In In N Al N N Al N In In N Al N N Al N In In N Al N N Al N In In N Al N N Al N In In N Al N N Al N In In N Al N N Al N In In N Al N N Al N In In N Al N N Al N In In N Al N N Al N In In N Al N N Al N In In N Al N N Al N In In N Al N N Al N In In N Al N N Al N In In N Al N N Al N In In N Al N N Al N In In N Al N N Al N In O Lu Lu Lu Lu O O O O O O O O O O O Lu Lu Lu Lu Lu Lu Lu Lu O O O O O O O O O O O O Lu Lu Lu Lu Lu Lu Lu Lu O O O O O O O O O O O O Lu Lu Lu Lu Lu Lu Lu Lu O O O O O O O O O O O O Lu Lu Lu Lu Lu Lu Lu Lu O O O O O O O O O O O O Lu Lu Lu Lu Lu Lu Lu Lu O O O O O O O O O O O O Lu Lu Lu Lu Lu Lu Lu Lu O O O O O O O O O O O O Lu Lu Lu Lu Lu Lu Lu Lu O O O O O O O O O O O Lu Lu Lu Lu O", "substrate_atoms": 192, "positions_from_the_learned_potential_A": [[9.86, 5.17, 6.99], [9.86, 3.13, 6.83], [1.64, 2.66, 7.62], [1.64, 0.78, 7.86], [1.64, 3.48, 9.38], [1.64, 5.35, 9.6], [9.86, 0.51, 10.41], [9.86, 2.69, 10.48], [0.0, 5.36, 12.51], [0.0, 3.18, 12.59], [1.64, 2.67, 13.45], [1.64, 0.8, 13.6], [1.64, 3.48, 15.15], [1.64, 5.36, 15.3], [0.0, 0.5, 16.16], [0.0, 2.68, 16.24], [0.0, 5.36, 18.27], [0.0, 3.18, 18.35], [1.64, 2.67, 19.21], [1.64, 0.8, 19.37], [1.64, 3.48, 20.91], [1.64, 5.36, 21.06], [0.0, 0.5, 21.92], [0.0, 2.68, 22.0], [0.01, 5.36, 24.04], [9.82, 3.18, 24.13], [1.6, 2.62, 24.92], [1.65, 0.74, 25.09], [1.66, 3.45, 26.6], [1.68, 5.32, 26.82], [0.1, 0.76, 27.66], [9.78, 3.08, 27.72], [9.86, 10.54, 6.99], [9.86, 8.5, 6.83], [1.64, 8.03, 7.62], [1.64, 6.15, 7.86], [1.64, 8.84, 9.38], [1.64, 10.71, 9.6], [9.86, 5.88, 10.41], [9.86, 8.06, 10.48], [0.0, 10.73, 12.51], [0.0, 8.55, 12.59], [1.64, 8.04, 13.45], [1.64, 6.16, 13.6], [1.64, 8.85, 15.15], [1.64, 10.73, 15.3], [0.0, 5.87, 16.16], [0.0, 8.05, 16.24], [0.0, 10.73, 18.27], [0.0, 8.55, 18.35], [1.64, 8.04, 19.21], [1.64, 6.16, 19.37], [1.64, 8.85, 20.91], [1.64, 10.73, 21.06], [0.0, 5.87, 21.92], [0.0, 8.05, 22.0], [9.84, 0.01, 24.02], [0.06, 8.57, 24.11], [1.64, 8.02, 25.03], [1.67, 6.15, 25.12], [1.63, 8.74, 26.85], [1.61, 10.67, 26.79], [0.01, 5.66, 27.62], [0.07, 7.78, 28.12], [3.29, 5.17, 6.99], [3.29, 3.13, 6.83], [4.93, 2.66, 7.62], [4.93, 0.78, 7.86], [4.93, 3.48, 9.38], [4.93, 5.35, 9.6], [3.29, 0.51, 10.41], [3.29, 2.69, 10.48], [3.29, 5.36, 12.51], [3.29, 3.18, 12.59], [4.93, 2.67, 13.45], [4.93, 0.8, 13.6], [4.93, 3.48, 15.15], [4.93, 5.36, 15.3], [3.29, 0.5, 16.16], [3.29, 2.68, 16.24], [3.29, 5.36, 18.27], [3.29, 3.18, 18.35], [4.93, 2.67, 19.21], [4.93, 0.8, 19.37], [4.93, 3.48, 20.91], [4.93, 5.36, 21.06], [3.29, 0.5, 21.92], [3.29, 2.68, 22.0], [3.27, 5.35, 24.0], [3.27, 3.17, 24.11], [4.95, 2.69, 24.93], [4.91, 0.82, 25.0], [4.96, 3.44, 26.68], [4.99, 5.35, 26.73], [3.28, 0.4, 27.62], [3.26, 2.48, 27.49], [3.29, 10.54, 6.99], [3.29, 8.5, 6.83], [4.93, 8.03, 7.62], [4.93, 6.15, 7.86], [4.93, 8.84, 9.38], [4.93, 10.71, 9.6], [3.29, 5.88, 10.41], [3.29, 8.06, 10.48], [3.29, 10.73, 12.51], [3.29, 8.55, 12.59], [4.93, 8.04, 13.45], [4.93, 6.16, 13.6], [4.93, 8.85, 15.15], [4.93, 10.73, 15.3], [3.29, 5.87, 16.16], [3.29, 8.05, 16.24], [3.29, 10.73, 18.27], [3.29, 8.55, 18.35], [4.93, 8.04, 19.21], [4.93, 6.16, 19.37], [4.93, 8.85, 20.91], [4.93, 10.73, 21.06], [3.29, 5.87, 21.92], [3.29, 8.05, 22.0], [3.27, 10.71, 23.97], [3.26, 8.55, 24.11], [4.89, 8.02, 24.89], [4.93, 6.15, 25.04], [4.79, 8.86, 26.6], [4.94, 0.01, 26.64], [3.37, 5.67, 27.66], [3.32, 7.75, 27.75], [6.57, 5.17, 6.99], [6.58, 3.13, 6.83], [8.22, 2.66, 7.62], [8.22, 0.78, 7.86], [8.22, 3.48, 9.38], [8.22, 5.35, 9.6], [6.58, 0.51, 10.41], [6.58, 2.69, 10.48], [6.58, 5.36, 12.51], [6.58, 3.18, 12.59], [8.22, 2.67, 13.45], [8.22, 0.8, 13.6], [8.22, 3.48, 15.15], [8.22, 5.36, 15.3], [6.58, 0.5, 16.16], [6.58, 2.68, 16.24], [6.58, 5.36, 18.27], [6.58, 3.18, 18.35], [8.22, 2.67, 19.21], [8.22, 0.8, 19.37], [8.22, 3.48, 20.91], [8.22, 5.36, 21.06], [6.58, 0.5, 21.92], [6.58, 2.68, 22.0], [6.61, 5.38, 24.0], [6.58, 3.21, 24.1], [8.17, 2.67, 25.01], [8.22, 0.79, 25.16], [8.01, 3.5, 26.73], [8.17, 5.4, 26.86], [6.5, 0.35, 27.63], [6.5, 2.49, 27.93], [6.57, 10.54, 6.99], [6.58, 8.5, 6.83], [8.22, 8.03, 7.62], [8.22, 6.15, 7.86], [8.22, 8.84, 9.38], [8.22, 10.71, 9.6], [6.58, 5.88, 10.41], [6.58, 8.06, 10.48], [6.58, 10.73, 12.51], [6.58, 8.55, 12.59], [8.22, 8.04, 13.45], [8.22, 6.16, 13.6], [8.22, 8.85, 15.15], [8.22, 10.73, 15.3], [6.58, 5.87, 16.16], [6.58, 8.05, 16.24], [6.58, 10.73, 18.27], [6.58, 8.55, 18.35], [8.22, 8.04, 19.21], [8.22, 6.16, 19.37], [8.22, 8.85, 20.91], [8.22, 10.73, 21.06], [6.58, 5.87, 21.92], [6.58, 8.05, 22.0], [6.61, 0.0, 24.02], [6.62, 8.56, 24.17], [8.35, 8.04, 24.98], [8.23, 6.17, 25.12], [8.51, 8.88, 26.75], [8.31, 0.07, 26.94], [6.52, 6.1, 27.61], [6.64, 8.24, 27.26], [7.46, 2.59, 50.77], [8.51, 9.19, 49.56], [8.64, 3.73, 49.55], [1.47, 6.82, 49.25], [6.23, 1.73, 49.33], [9.51, 5.63, 48.89], [4.73, 3.04, 48.6], [7.89, 0.12, 48.67], [2.89, 8.17, 48.61], [7.24, 8.07, 48.53], [0.22, 2.77, 48.51], [2.02, 0.64, 48.38], [5.14, 0.22, 48.17], [2.45, 5.53, 48.04], [7.42, 2.94, 47.99], [0.17, 8.36, 48.45], [8.91, 1.45, 47.22], [3.61, 1.53, 47.45], [3.64, 7.01, 47.03], [8.64, 6.86, 47.22], [1.74, 9.68, 47.36], [5.81, 4.06, 47.1], [1.06, 4.15, 47.16], [6.43, 9.66, 47.19], [2.52, 3.03, 46.14], [5.04, 8.4, 46.13], [0.16, 10.64, 46.15], [7.4, 5.39, 46.26], [2.3, 7.99, 45.78], [0.25, 5.78, 45.87], [7.31, 0.4, 45.84], [5.24, 2.63, 45.75], [7.79, 8.23, 45.74], [2.92, 0.11, 45.76], [9.67, 2.85, 45.7], [4.7, 5.5, 45.82], [6.25, 6.88, 44.94], [1.37, 1.45, 44.96], [3.77, 3.83, 44.58], [8.71, 4.5, 44.63], [8.71, 9.87, 44.62], [3.75, 9.25, 44.58], [6.26, 1.48, 44.27], [1.28, 6.86, 44.25], [4.71, 0.1, 43.46], [9.63, 8.25, 43.46], [2.86, 5.46, 43.46], [7.78, 2.89, 43.46], [0.29, 0.41, 43.36], [2.34, 2.57, 43.36], [5.23, 7.96, 43.36], [7.27, 5.76, 43.36], [0.13, 5.37, 43.01], [7.45, 10.73, 43.01], [2.5, 8.35, 43.01], [5.04, 2.99, 43.01], [3.78, 6.86, 42.02], [8.71, 6.86, 42.02], [8.71, 1.49, 42.02], [3.78, 1.49, 42.02], [6.57, 4.17, 42.02], [0.99, 9.55, 42.02], [5.92, 9.55, 42.02], [1.64, 4.17, 42.02], [7.43, 8.35, 41.04], [0.11, 2.99, 41.04], [5.06, 5.37, 41.04], [2.52, 10.73, 41.04], [7.27, 2.57, 40.69], [5.22, 0.41, 40.69], [2.33, 5.76, 40.69], [0.3, 7.96, 40.69], [2.85, 2.89, 40.59], [7.79, 5.46, 40.59], [4.7, 8.25, 40.59], [9.64, 0.1, 40.59], [1.31, 1.49, 39.81], [6.25, 6.86, 39.82], [8.71, 9.2, 39.47], [3.78, 9.88, 39.47], [3.78, 4.51, 39.47], [8.71, 3.83, 39.47], [1.31, 6.86, 39.13], [6.25, 1.49, 39.12], [9.64, 5.46, 38.35], [4.7, 2.88, 38.35], [7.79, 0.1, 38.35], [2.85, 8.25, 38.35], [5.22, 5.78, 38.26], [7.27, 7.94, 38.25], [0.29, 2.59, 38.25], [2.33, 0.39, 38.25], [5.06, 10.73, 37.9], [2.52, 5.36, 37.9], [7.43, 2.99, 37.9], [0.11, 8.36, 37.9], [8.71, 1.49, 36.92], [3.78, 1.49, 36.92], [3.78, 6.86, 36.92], [8.71, 6.86, 36.92], [1.64, 9.53, 36.92], [5.92, 4.19, 36.92], [0.99, 4.18, 36.92], [6.57, 9.53, 36.92], [2.5, 2.98, 35.94], [5.04, 8.36, 35.93], [0.13, 10.73, 35.94], [7.45, 5.36, 35.93], [2.34, 7.94, 35.58], [0.29, 5.78, 35.58], [7.26, 0.39, 35.58], [5.23, 2.59, 35.58], [7.78, 8.25, 35.48], [2.86, 0.1, 35.48], [9.63, 2.88, 35.48], [4.71, 5.46, 35.48], [6.24, 6.84, 34.63], [1.35, 1.49, 34.7], [3.77, 3.87, 34.31], [8.68, 4.52, 34.32], [8.78, 9.83, 34.4], [3.77, 9.21, 34.34], [6.27, 1.53, 34.02], [1.29, 6.85, 34.02], [4.73, 0.15, 33.3], [9.62, 8.22, 33.15], [2.83, 5.51, 33.27], [7.83, 2.86, 33.06], [0.4, 0.33, 33.16], [2.31, 2.59, 33.02], [5.18, 7.98, 33.07], [7.27, 5.73, 33.13], [0.12, 5.32, 32.78], [7.54, 10.73, 32.9], [2.48, 8.37, 32.79], [5.06, 3.01, 32.76], [3.6, 6.88, 31.74], [8.83, 6.81, 31.6], [8.91, 1.34, 31.9], [3.88, 1.5, 31.76], [6.65, 4.13, 31.63], [0.94, 9.38, 31.63], [6.15, 9.55, 31.94], [1.43, 4.1, 31.69], [7.28, 8.16, 30.81], [0.15, 2.71, 30.58], [5.11, 5.55, 31.0], [2.61, 10.62, 30.66], [5.42, 0.37, 30.71], [2.44, 5.49, 30.56], [0.37, 7.86, 30.22], [2.92, 2.65, 29.84], [7.88, 5.39, 30.39], [4.38, 8.08, 29.71], [9.59, 10.7, 30.51], [1.16, 1.11, 29.58], [6.37, 6.64, 29.76], [4.24, 10.17, 29.37], [3.94, 4.49, 29.55], [5.86, 3.31, 29.73]], "relaxed_positions_A": [[9.86, 5.17, 6.99], [9.86, 3.13, 6.83], [1.64, 2.66, 7.62], [1.64, 0.78, 7.86], [1.64, 3.48, 9.38], [1.64, 5.35, 9.6], [9.86, 0.51, 10.41], [9.86, 2.69, 10.48], [0.0, 5.36, 12.51], [0.0, 3.18, 12.59], [1.64, 2.67, 13.45], [1.64, 0.8, 13.6], [1.64, 3.48, 15.15], [1.64, 5.36, 15.3], [0.0, 0.5, 16.16], [0.0, 2.68, 16.24], [0.0, 5.36, 18.27], [0.0, 3.18, 18.35], [1.64, 2.67, 19.21], [1.64, 0.8, 19.37], [1.64, 3.48, 20.91], [1.64, 5.36, 21.06], [0.0, 0.5, 21.92], [0.0, 2.68, 22.0], [0.01, 5.36, 24.06], [9.82, 3.18, 24.13], [1.58, 2.62, 24.96], [1.65, 0.74, 25.09], [1.61, 3.44, 26.65], [1.67, 5.31, 26.83], [0.11, 0.77, 27.66], [9.76, 3.15, 27.9], [9.86, 10.54, 6.99], [9.86, 8.5, 6.83], [1.64, 8.03, 7.62], [1.64, 6.15, 7.86], [1.64, 8.84, 9.38], [1.64, 10.71, 9.6], [9.86, 5.88, 10.41], [9.86, 8.06, 10.48], [0.0, 10.73, 12.51], [0.0, 8.55, 12.59], [1.64, 8.04, 13.45], [1.64, 6.16, 13.6], [1.64, 8.85, 15.15], [1.64, 10.73, 15.3], [0.0, 5.87, 16.16], [0.0, 8.05, 16.24], [0.0, 10.73, 18.27], [0.0, 8.55, 18.35], [1.64, 8.04, 19.21], [1.64, 6.16, 19.37], [1.64, 8.85, 20.91], [1.64, 10.73, 21.06], [0.0, 5.87, 21.92], [0.0, 8.05, 22.0], [9.83, 0.01, 24.03], [0.05, 8.56, 24.11], [1.64, 8.02, 25.04], [1.67, 6.15, 25.14], [1.62, 8.73, 26.85], [1.59, 10.67, 26.79], [0.0, 5.66, 27.64], [0.06, 7.78, 28.13], [3.29, 5.17, 6.99], [3.29, 3.13, 6.83], [4.93, 2.66, 7.62], [4.93, 0.78, 7.86], [4.93, 3.48, 9.38], [4.93, 5.35, 9.6], [3.29, 0.51, 10.41], [3.29, 2.69, 10.48], [3.29, 5.36, 12.51], [3.29, 3.18, 12.59], [4.93, 2.67, 13.45], [4.93, 0.8, 13.6], [4.93, 3.48, 15.15], [4.93, 5.36, 15.3], [3.29, 0.5, 16.16], [3.29, 2.68, 16.24], [3.29, 5.36, 18.27], [3.29, 3.18, 18.35], [4.93, 2.67, 19.21], [4.93, 0.8, 19.37], [4.93, 3.48, 20.91], [4.93, 5.36, 21.06], [3.29, 0.5, 21.92], [3.29, 2.68, 22.0], [3.27, 5.34, 24.01], [3.26, 3.17, 24.12], [4.94, 2.69, 24.94], [4.91, 0.82, 25.01], [4.96, 3.43, 26.7], [4.99, 5.35, 26.72], [3.26, 0.4, 27.62], [3.24, 2.47, 27.5], [3.29, 10.54, 6.99], [3.29, 8.5, 6.83], [4.93, 8.03, 7.62], [4.93, 6.15, 7.86], [4.93, 8.84, 9.38], [4.93, 10.71, 9.6], [3.29, 5.88, 10.41], [3.29, 8.06, 10.48], [3.29, 10.73, 12.51], [3.29, 8.55, 12.59], [4.93, 8.04, 13.45], [4.93, 6.16, 13.6], [4.93, 8.85, 15.15], [4.93, 10.73, 15.3], [3.29, 5.87, 16.16], [3.29, 8.05, 16.24], [3.29, 10.73, 18.27], [3.29, 8.55, 18.35], [4.93, 8.04, 19.21], [4.93, 6.16, 19.37], [4.93, 8.85, 20.91], [4.93, 10.73, 21.06], [3.29, 5.87, 21.92], [3.29, 8.05, 22.0], [3.27, 10.71, 23.99], [3.26, 8.54, 24.11], [4.9, 8.02, 24.9], [4.93, 6.15, 25.04], [4.78, 8.85, 26.6], [4.92, 0.0, 26.65], [3.38, 5.65, 27.65], [3.31, 7.73, 27.73], [6.57, 5.17, 6.99], [6.58, 3.13, 6.83], [8.22, 2.66, 7.62], [8.22, 0.78, 7.86], [8.22, 3.48, 9.38], [8.22, 5.35, 9.6], [6.58, 0.51, 10.41], [6.58, 2.69, 10.48], [6.58, 5.36, 12.51], [6.58, 3.18, 12.59], [8.22, 2.67, 13.45], [8.22, 0.8, 13.6], [8.22, 3.48, 15.15], [8.22, 5.36, 15.3], [6.58, 0.5, 16.16], [6.58, 2.68, 16.24], [6.58, 5.36, 18.27], [6.58, 3.18, 18.35], [8.22, 2.67, 19.21], [8.22, 0.8, 19.37], [8.22, 3.48, 20.91], [8.22, 5.36, 21.06], [6.58, 0.5, 21.92], [6.58, 2.68, 22.0], [6.62, 5.38, 24.01], [6.58, 3.2, 24.11], [8.18, 2.67, 25.05], [8.23, 0.79, 25.17], [8.03, 3.5, 26.76], [8.16, 5.41, 26.88], [6.51, 0.32, 27.61], [6.5, 2.48, 27.94], [6.57, 10.54, 6.99], [6.58, 8.5, 6.83], [8.22, 8.03, 7.62], [8.22, 6.15, 7.86], [8.22, 8.84, 9.38], [8.22, 10.71, 9.6], [6.58, 5.88, 10.41], [6.58, 8.06, 10.48], [6.58, 10.73, 12.51], [6.58, 8.55, 12.59], [8.22, 8.04, 13.45], [8.22, 6.16, 13.6], [8.22, 8.85, 15.15], [8.22, 10.73, 15.3], [6.58, 5.87, 16.16], [6.58, 8.05, 16.24], [6.58, 10.73, 18.27], [6.58, 8.55, 18.35], [8.22, 8.04, 19.21], [8.22, 6.16, 19.37], [8.22, 8.85, 20.91], [8.22, 10.73, 21.06], [6.58, 5.87, 21.92], [6.58, 8.05, 22.0], [6.62, 0.01, 24.04], [6.62, 8.56, 24.17], [8.34, 8.04, 25.0], [8.23, 6.17, 25.13], [8.51, 8.88, 26.75], [8.33, 0.07, 26.95], [6.52, 6.12, 27.59], [6.63, 8.3, 27.32], [7.46, 2.58, 50.65], [8.51, 9.17, 49.45], [8.64, 3.71, 49.44], [1.47, 6.81, 49.13], [6.23, 1.72, 49.22], [9.51, 5.62, 48.77], [4.73, 3.02, 48.49], [7.88, 0.11, 48.56], [2.88, 8.16, 48.49], [7.24, 8.05, 48.42], [0.22, 2.75, 48.4], [2.02, 0.63, 48.27], [5.14, 0.21, 48.05], [2.45, 5.51, 47.92], [7.42, 2.93, 47.88], [0.17, 8.35, 48.33], [8.91, 1.44, 47.11], [3.61, 1.52, 47.33], [3.64, 6.99, 46.92], [8.64, 6.84, 47.1], [1.74, 9.66, 47.25], [5.8, 4.04, 46.98], [1.06, 4.14, 47.05], [6.42, 9.65, 47.07], [2.52, 3.01, 46.02], [5.04, 8.39, 46.01], [0.15, 10.63, 46.04], [7.4, 5.37, 46.14], [2.3, 7.97, 45.67], [0.25, 5.77, 45.75], [7.3, 0.39, 45.72], [5.23, 2.62, 45.64], [7.79, 8.21, 45.62], [2.92, 0.1, 45.65], [9.67, 2.84, 45.58], [4.7, 5.48, 45.71], [6.25, 6.87, 44.83], [1.37, 1.43, 44.84], [3.77, 3.82, 44.47], [8.7, 4.49, 44.51], [8.71, 9.86, 44.51], [3.75, 9.24, 44.47], [6.25, 1.47, 44.16], [1.28, 6.85, 44.13], [4.71, 0.08, 43.35], [9.63, 8.24, 43.35], [2.85, 5.45, 43.34], [7.78, 2.87, 43.35], [0.29, 0.4, 43.25], [2.33, 2.56, 43.25], [5.22, 7.95, 43.24], [7.26, 5.74, 43.25], [0.13, 5.35, 42.89], [7.45, 10.72, 42.89], [2.5, 8.34, 42.89], [5.04, 2.98, 42.89], [3.78, 6.85, 41.91], [8.71, 6.85, 41.91], [8.71, 1.48, 41.91], [3.78, 1.48, 41.91], [6.57, 4.15, 41.91], [0.99, 9.54, 41.91], [5.92, 9.54, 41.91], [1.64, 4.15, 41.91], [7.43, 8.34, 40.93], [0.11, 2.98, 40.93], [5.06, 5.35, 40.93], [2.51, 10.72, 40.93], [7.27, 2.56, 40.57], [5.22, 0.4, 40.57], [2.33, 5.75, 40.57], [0.29, 7.95, 40.57], [2.84, 2.87, 40.47], [7.79, 5.45, 40.47], [4.7, 8.24, 40.47], [9.64, 0.08, 40.47], [1.31, 1.48, 39.7], [6.24, 6.85, 39.71], [8.7, 9.19, 39.36], [3.78, 9.87, 39.35], [3.78, 4.5, 39.36], [8.7, 3.82, 39.35], [1.31, 6.85, 39.01], [6.24, 1.48, 39.0], [9.64, 5.45, 38.24], [4.7, 2.87, 38.24], [7.79, 0.08, 38.24], [2.85, 8.24, 38.24], [5.22, 5.77, 38.14], [7.27, 7.93, 38.14], [0.29, 2.58, 38.14], [2.33, 0.38, 38.14], [5.06, 10.72, 37.79], [2.51, 5.35, 37.78], [7.43, 2.97, 37.79], [0.11, 8.35, 37.78], [8.71, 1.48, 36.8], [3.78, 1.48, 36.8], [3.78, 6.85, 36.8], [8.71, 6.85, 36.8], [1.64, 9.52, 36.8], [5.92, 4.17, 36.8], [0.98, 4.17, 36.8], [6.57, 9.52, 36.8], [2.5, 2.97, 35.82], [5.04, 8.35, 35.82], [0.12, 10.72, 35.82], [7.45, 5.35, 35.82], [2.33, 7.92, 35.46], [0.29, 5.77, 35.46], [7.26, 0.38, 35.47], [5.23, 2.58, 35.47], [7.78, 8.24, 35.36], [2.85, 0.08, 35.37], [9.63, 2.87, 35.37], [4.71, 5.45, 35.36], [6.24, 6.83, 34.55], [1.34, 1.48, 34.61], [3.76, 3.85, 34.22], [8.69, 4.52, 34.23], [8.77, 9.83, 34.3], [3.77, 9.19, 34.25], [6.27, 1.52, 33.93], [1.29, 6.84, 33.92], [4.75, 0.13, 33.22], [9.63, 8.22, 33.09], [2.8, 5.48, 33.19], [7.83, 2.86, 32.98], [0.37, 0.33, 33.09], [2.3, 2.57, 32.92], [5.17, 7.96, 32.99], [7.29, 5.73, 33.06], [0.12, 5.31, 32.68], [7.54, 10.74, 32.79], [2.48, 8.34, 32.72], [5.06, 2.98, 32.69], [3.61, 6.85, 31.69], [8.8, 6.81, 31.57], [8.91, 1.34, 31.81], [3.88, 1.49, 31.7], [6.64, 4.14, 31.6], [0.94, 9.38, 31.61], [6.13, 9.55, 31.87], [1.44, 4.1, 31.61], [7.26, 8.16, 30.76], [0.13, 2.74, 30.39], [5.11, 5.53, 31.0], [2.6, 10.6, 30.67], [5.38, 0.34, 30.64], [2.47, 5.47, 30.51], [0.37, 7.85, 30.22], [2.94, 2.64, 29.84], [7.85, 5.39, 30.37], [4.35, 8.04, 29.72], [9.63, 10.71, 30.47], [1.2, 1.08, 29.54], [6.34, 6.63, 29.75], [4.19, 10.13, 29.36], [3.97, 4.47, 29.53], [5.86, 3.29, 29.73]], "largest_force_eV_per_A": 0.039}, "notes_on_the_results": {"known_limit": "Where our DFT code holds a lanthanide's 4f shell in the core, it uses pslibrary's PAW files with an added f projector. That projector was set by agreement with VASP, so a repeat in VASP isn't wholly independent. ", "warnings": ["Alone, the slab of Lu₂O₃ has states deep in its gap, as a face that isn't fully reconstructed does. Its bare levels, the dipole and the work may therefore be far from a real surface's, and so may the line-up where the crystals hardly bond.", "The joined cell has rearranged, moving an atom of O in Lu₂O₃ by 3.1 Å, and another search could end elsewhere."]}, "run_times": ["structure search with the learned potential PET-MAD and D3 (352 atoms): 971 s on 16 vCPUs (Intel Xeon).", "r²SCAN+rVV10 potentials and edges of a bulk crystal in our DFT code (8 atoms): 5 s on 16 vCPUs (AMD EPYC).", "HSE06 band edges of a bulk crystal in our DFT code (8 atoms): 9 s on 16 vCPUs (AMD EPYC).", "r²SCAN+rVV10 potentials and edges of a bulk crystal in our DFT code (40 atoms): 13 s on 16 vCPUs (AMD EPYC).", "HSE06 band edges of a bulk crystal in our DFT code (40 atoms): 102 s on 60 vCPUs (AMD EPYC).", "r²SCAN+rVV10 relaxation of a slab in our DFT code, 5 runs (160 to 352 atoms): 916 to 12,651 s each on 16 vCPUs (AMD EPYC).", "r²SCAN+rVV10 single point of a slab in our DFT code, 4 runs (160 to 352 atoms): 241 to 4,139 s each on 16 vCPUs (AMD EPYC, Intel Xeon).", "r²SCAN+rVV10 relaxation of a slab in our DFT code (192 atoms): 152 s on 16 vCPUs (AMD EPYC).", "r²SCAN+rVV10 single point of a slab in our DFT code (192 atoms): 61 s on 16 vCPUs (AMD EPYC)."]}